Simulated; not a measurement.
{"formula": "Au2ZrTe3", "space_group": "C2/m", "property": "effective masses", "method": {"name": "r²SCAN+rVV10 without spin–orbit coupling or phonons, as the bare bands' conductivity masses, averaged over each edge's carriers at 300 K", "program": "The DFT code and BoltzTraP2 26.3.1"}, "notes": ["A carrier's mass is the harmonic mean over directions.", "The distance to the next band is the least at one k-point, among the states within 0.1 eV of the edge.", "Spin–orbit coupling on its heavy atoms can change the masses markedly.", "Coordinates of k are in the reciprocal axes of the conventional cell.", "The remaining notes are on the crystal's structure and ground state.", "Without spin–orbit coupling, a narrow gap in r²SCAN+rVV10 of a compound of Sb, Te, Hg or Tl can be too wide as well as too narrow."], "caution": "Some of these results are doubtful; see the notes after them.", "values": {"electron_mass_mₑ": 0.7, "electron_masses_by_direction_mₑ": {"along b": 0.32, "at 18° from [101]": 1.1, "at 32° from c": 4.3}, "electron_density_of_states_mass_mₑ": 2.3, "effective_density_of_conduction_states_at_300_K_per_cm3": 8.6e+19, "conduction_bottom_at": "zone-boundary point k = (1, 0, 0)", "distance_to_the_next_conduction_band_eV": 0.32, "hole_mass_mₑ": 0.49, "hole_masses_by_direction_mₑ": {"along b": 0.24, "at 26° from [101]": 0.66, "at 24° from [10−1]": 2.6}, "hole_density_of_states_mass_mₑ": 1.0, "effective_density_of_valence_states_at_300_K_per_cm3": 2.7e+19, "valence_top_at": "zone-boundary point k = (1, 0, 0)", "distance_to_the_next_valence_band_eV": 0.09}, "structure": {"cell": {"a": 20.698, "b": 4.2, "c": 7.523, "beta": 96.21}, "sites": [["Au", "4i", 0.0491, 0, 0.1515], ["Au", "4i", 0.296, 0, 0.5453], ["Zr", "4i", 0.354, 0, 0.9363], ["Te", "4i", 0.0923, 0, 0.8212], ["Te", "4i", 0.246, 0, 0.1948], ["Te", "4i", 0.4244, 0, 0.6238]], "relaxed_in": "r²SCAN+rVV10", "starting_structure": "a guess, made by putting other elements into another crystal's structure, and relaxing or resizing it with learned potentials"}, "ground_state": {"method": "r²SCAN+rVV10", "program": "dft", "energy_above_hull_meV_per_atom": 26, "magnetic_order": "none"}, "notes_on_the_results": {"notes": ["With spin–orbit coupling the valence top is at Γ, so the holes' masses may differ from these.", "The gap of these bands, 0.36 eV, is well under HSE06's with spin–orbit coupling, 0.60, so a light band's mass is probably too light."], "on_the_method": {"known_error": "These bands' gap is far from HSE06's, which our tests don't cover, and a light band's mass can then be off by a factor of two or more."}}, "run_times": {"this_property": ["r²SCAN+rVV10 single point with band energies, 6 runs (12 atoms, 80 k-points): from 12 s (bands at 51 k-points) to 38 s (bands at 320 k-points) on 16 vCPUs (AMD EPYC), summing to 2.6 min.", "BoltzTraP2, band interpolation and Boltzmann transport (12 atoms, 5 bands, 802 irreducible k-points): 27 s on 4 vCPUs (AMD EPYC).", "Together these used 44 vCPU-minutes."]}}